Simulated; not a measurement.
{"material": "Fm-3m CaO(100) on I4/mcm Ba₃SiO₅(110)", "family": "junctions of semiconductors and insulators", "design": {"substrate": "Ba3SiO5", "film": "CaO", "fit": 1}, "method": "One abrupt interface between two stoichiometric slabs in vacuum, at 0 K, with the film strained to the substrate. Indices are on the axes of each space group's standard setting. Each crystal was relaxed beforehand in r²SCAN+rVV10 in VASP. The learned potential PET-MAD ranked its faces and endings, and with D3 chose the arrangement, and but for magnetic metals and some other magnets set the film's thinning and inner displacements and each slab's far face, which DFT holds as they are. r²SCAN+rVV10 in our DFT code (PAW, 480 eV, dipole correction) relaxed up to 6 Å on each side of the interface, and the same atoms of each slab alone, for up to three pairs of endings. The values are those of the pair with the highest work of separation less the cost of its two cuts, which is the potential's less what the bare slabs gain in DFT. Band edges are those of the unstrained bulk crystals in HSE06, plus any spin–orbit shift from r²SCAN in VASP, lined up by the atoms' potentials in each slab's middle, and followed to the interface along any field there.", "check_against_measurements": {"summary": "The valence offsets were compared with published measurements on 103 pairs, whatever face was measured, and the conduction offsets on 40, many of them derived from measured gaps. They were 0.91 and 0.93 eV off (root mean square). Half of the valence offsets were within 0.38 eV, but 19 missed by over 1 eV, and the worst by 3.9 eV. Sorted afterwards, those with a face that is said to be made neutral by a partly filled plane, or with a warning of a field, did no better than predicting no change, and those with a gap of over 6 eV were about 1.2 eV off. The work and the dipole are unchecked. About a fifth of the library was added after this comparison: most of its magnets, ordered alloys and semimetals, every crystal of over 24 atoms, and those with Pr, Nd or a noble gas.", "properties": {"valence offset": {"bar": "missed, with a mean error in a change of 0.92 eV, against a bar of 0.35 and 1.76 for predicting no change", "least_change_taken_as_resolved": "0.95 eV"}, "conduction offset": {"bar": "missed, with a mean error in a change of 0.70 eV, against a bar of 0.35 and 1.42 for predicting no change", "least_change_taken_as_resolved": "0.95 eV"}}}, "known_limit": "Our DFT code often warns that a k-mesh, which is shifted off Γ, lacks the crystal's symmetry. For 107 bulk crystals with that warning, the HSE06 gaps were within 0.1 eV of VASP's. Its effect on the slabs is untested.", "warnings": ["Nothing tests how far the two crystals would react in time, or whether this interface could be grown. Other faces, endings or oxygen contents can give very different values."], "substrate": {"formula": "Ba3SiO5", "space_group": "I4/mcm", "lattice_lengths_A": [7.252, 7.252, 11.241], "face": "(110)", "cells_in_the_ending": 1, "outer_planes_before_relaxing": "Ba, O₂ at 0.6 Å, Ba₂Si₂O₄ at 1.9 Å", "on_the_relaxed_bare_face": "each element's outermost atom lies at a depth of 0.0 Å for Ba, 0.4 Å for O and 1.6 Å for Si", "hse06_gap_eV": 4.94, "r2scan_rvv10_gap_without_spin_orbit_coupling_eV": 3.93, "spin_orbit_coupling_included": true, "bare_ionisation_energy_eV": 4.41, "bare_electron_affinity_eV": -0.53}, "film": {"formula": "CaO", "space_group": "Fm-3m", "lattice_lengths_A": [4.793, 4.793, 4.793], "face": "(100)", "cells_in_the_ending": 1, "outer_planes_before_relaxing": "CaO, CaO at 2.4 Å", "on_the_relaxed_bare_face": "each element's outermost atom lies at a depth of 0.0 Å for Ca and 0.0 Å for O", "note": "The lattice lengths are the unstrained crystal's, and the bare levels the strained film's.", "hse06_gap_eV": 5.31, "r2scan_rvv10_gap_without_spin_orbit_coupling_eV": 4.16, "spin_orbit_coupling_included": false, "bare_ionisation_energy_eV": 5.21, "bare_electron_affinity_eV": -0.1}, "fit": "5 cells of CaO(100) on 1 of Ba₃SiO₅(110), with [031] along [1-11], in 57.6 Å² and 152 atoms; the film is strained by +4.9% and −4.3% in the plane and +0.0% along its normal", "values": {"valence_offset_eV": -0.32, "conduction_offset_eV": 0.05, "work_of_separation_J_per_m2": 0.78, "shortest_distance_across_A": 2.31, "interface_dipole_eV": 0.48, "alignment": "between types I and II, as the two conduction edges are nearly level"}, "standard_errors": {}, "definitions": {"valence_offset_eV": "The film's valence edge less the substrate's.", "conduction_offset_eV": "The film's conduction edge less the substrate's.", "work_of_separation_J_per_m2": "The energy to part the interface into two relaxed slabs, with the film still strained.", "shortest_distance_across_A": "The shortest distance between an atom of the substrate and one of the film.", "interface_dipole_eV": "How far joining raises the film's levels against the substrate's, from where a common vacuum level puts them."}, "search": ["the learned potential PET-MAD, with D3's dispersion, relaxed 32 placings of 3 pairs of endings, and has a work of separation of 0.89 J/m² for this one", "Ba₃SiO₅ ends, before relaxing and in one cell of its face, in Ba, O₂ at 0.6 Å, Ba₂Si₂O₄ at 1.9 Å", "CaO ends, before relaxing and in one cell of its face, in CaO, CaO at 2.4 Å"], "other_endings": ["in the same DFT with Ba₃SiO₅ ending in Ba₂O₂, Ba at 0.7 Å, O₂ at 1.3 Å, Ba₂Si₂O₄ at 2.6 Å, which ranks 0.03 J/m² behind: valence offset −0.52 eV, conduction offset −0.15 eV, dipole +0.08 eV and work of separation 0.74 J/m², with a bare ionisation energy of 4.61 eV for Ba₃SiO₅ and Ca–O nearest across (its joined cell's furthest atom, of O, moved 0.86 Å)", "in the same DFT with Ba₃SiO₅ ending in BaO, Ba at 0.7 Å, O₂ at 1.3 Å, Ba₂Si₂O₄ at 2.6 Å (the cut goes through a plane of Ba₂O₂, and leaves it partly filled, with BaO), which ranks 0.07 J/m² behind: valence offset −0.50 eV, conduction offset −0.13 eV, dipole +0.49 eV and work of separation 0.65 J/m², with a bare ionisation energy of 4.22 eV for Ba₃SiO₅ and Ca–O nearest across (its joined cell's furthest atom, of O, moved 0.81 Å)"], "bonding": "shortest distance across 2.31 Å (Ca–O, the film's atom first); contacts within 1.17 times their covalent radii and 0.7 Å of both atoms' shortest: Ca–O 3.5 per nm² at 2.31 Å, O–Ba 3.5 per nm² at 2.77 Å, Ca–Ba 3.5 per nm² at 3.08–3.09 Å", "structure": {"cell_A": [[7.608, 0.0, 0.0], [-0.696, 7.576, 0.0], [0.0, 0.0, 51.84]], "symbols": "Ba Ba O O Ba O O Ba Ba Si Si O O O O O O Ba Ba Ba O O Ba O O Ba Ba Si Si O O O O O O Ba Ba Ba O O Ba O O Ba Ba Si Si O O O O O O Ba Ba Ba O O Ba O O Ba Ba Si Si O O O O O O Ba Ca O Ca O Ca O Ca O Ca O Ca O Ca O Ca O Ca O Ca O Ca O Ca O Ca O Ca O Ca O Ca O Ca O Ca O Ca O Ca O Ca O Ca O Ca O Ca O Ca O Ca O Ca O Ca O Ca O Ca O Ca O Ca O Ca O Ca O Ca O Ca O Ca O Ca O Ca O Ca O", "substrate_atoms": 72, "positions_from_the_learned_potential_A": [[5.53, 1.89, 6.87], [1.38, 5.68, 6.87], [0.16, 0.17, 6.71], [3.3, 3.61, 6.71], [1.73, 1.89, 7.4], [3.54, 7.18, 7.7], [6.82, 4.18, 7.7], [6.41, 7.02, 9.09], [3.96, 4.34, 9.09], [-0.29, 3.73, 9.19], [3.74, 0.05, 9.19], [3.95, 1.68, 9.31], [7.13, 2.11, 9.31], [1.45, 7.28, 9.31], [1.31, 4.08, 9.3], [6.48, 4.49, 10.36], [3.88, 6.86, 10.36], [1.73, 1.89, 11.09], [1.38, 5.68, 11.75], [5.53, 1.89, 11.75], [3.46, 3.79, 11.75], [0.0, 0.0, 11.75], [5.18, 5.68, 12.45], [0.38, 3.13, 13.0], [3.08, 0.66, 13.0], [2.98, 3.27, 14.31], [0.47, 0.52, 14.31], [3.8, 0.0, 14.31], [7.26, 3.79, 14.31], [-0.19, 5.42, 14.31], [2.95, 5.94, 14.31], [5.65, 3.48, 14.31], [5.42, 0.31, 14.31], [3.08, 0.66, 15.63], [0.38, 3.13, 15.63], [5.18, 5.68, 16.18], [5.53, 1.89, 16.88], [1.38, 5.68, 16.88], [0.0, 0.0, 16.88], [3.46, 3.79, 16.88], [1.73, 1.89, 17.58], [3.83, 6.91, 18.13], [6.53, 4.45, 18.13], [6.44, 7.06, 19.44], [3.93, 4.3, 19.44], [7.26, 3.79, 19.44], [3.8, 0.0, 19.44], [3.96, 1.63, 19.44], [7.1, 2.15, 19.44], [1.5, 7.27, 19.44], [1.26, 4.1, 19.44], [6.53, 4.45, 20.75], [3.83, 6.91, 20.75], [1.73, 1.9, 21.31], [1.38, 5.68, 22.07], [5.53, 1.9, 22.04], [3.44, 3.72, 22.08], [0.01, 0.07, 22.08], [5.19, 5.69, 22.65], [0.41, 3.21, 23.28], [3.06, 0.58, 23.28], [3.0, 3.17, 24.64], [0.46, 0.63, 24.64], [3.09, 7.5, 24.6], [-0.33, 3.87, 24.6], [-0.3, 5.52, 24.56], [3.06, 5.85, 24.55], [5.66, 3.54, 24.58], [5.41, 0.25, 24.58], [2.99, 0.56, 25.87], [0.46, 3.24, 25.87], [5.18, 5.68, 26.13], [0.29, 1.14, 45.13], [0.84, 3.42, 45.1], [0.84, 3.42, 42.77], [0.28, 1.15, 42.76], [0.28, 1.14, 40.38], [0.84, 3.42, 40.38], [0.84, 3.42, 37.99], [0.28, 1.14, 37.99], [0.28, 1.14, 35.59], [0.84, 3.42, 35.59], [0.84, 3.42, 33.19], [0.28, 1.14, 33.19], [0.31, 1.19, 30.77], [0.82, 3.42, 30.81], [0.81, 3.4, 28.15], [0.27, 1.12, 28.42], [1.39, 5.69, 45.13], [2.64, 0.39, 45.1], [2.64, 0.39, 42.77], [1.38, 5.69, 42.76], [1.39, 5.69, 40.38], [2.64, 0.39, 40.38], [2.64, 0.39, 37.99], [1.39, 5.69, 37.99], [1.39, 5.69, 35.59], [2.64, 0.39, 35.59], [2.64, 0.39, 33.19], [1.39, 5.69, 33.19], [1.39, 5.69, 30.85], [2.65, 0.38, 30.81], [2.67, 0.39, 28.15], [1.39, 5.69, 28.53], [4.29, 7.2, 45.13], [5.54, 1.9, 45.1], [5.54, 1.9, 42.77], [4.29, 7.21, 42.76], [4.29, 7.21, 40.38], [5.54, 1.9, 40.38], [5.54, 1.9, 37.99], [4.29, 7.21, 37.99], [4.29, 7.21, 35.59], [5.54, 1.9, 35.59], [5.54, 1.9, 33.19], [4.29, 7.21, 33.19], [4.27, 7.24, 30.8], [5.54, 1.9, 30.75], [5.54, 1.9, 28.32], [4.39, 7.12, 28.39], [6.09, 4.17, 45.13], [6.64, 6.45, 45.1], [6.65, 6.45, 42.77], [6.09, 4.18, 42.76], [6.09, 4.18, 40.38], [6.64, 6.45, 40.38], [6.64, 6.45, 37.99], [6.09, 4.18, 37.99], [6.09, 4.18, 35.59], [6.64, 6.45, 35.59], [6.64, 6.45, 33.19], [6.09, 4.18, 33.19], [6.11, 4.14, 30.8], [6.65, 6.45, 30.87], [6.78, 6.46, 28.67], [5.98, 4.26, 28.4], [3.19, 2.66, 45.13], [3.74, 4.93, 45.1], [3.74, 4.93, 42.77], [3.19, 2.66, 42.76], [3.19, 2.66, 40.38], [3.74, 4.93, 40.38], [3.74, 4.93, 37.99], [3.19, 2.66, 37.99], [3.19, 2.66, 35.59], [3.74, 4.93, 35.59], [3.74, 4.93, 33.19], [3.19, 2.66, 33.19], [3.16, 2.61, 30.78], [3.73, 4.93, 30.87], [3.61, 4.91, 28.68], [3.2, 2.69, 28.42]], "relaxed_positions_A": [[5.53, 1.89, 6.87], [1.38, 5.68, 6.87], [0.16, 0.17, 6.71], [3.3, 3.61, 6.71], [1.73, 1.89, 7.4], [3.54, 7.18, 7.7], [6.82, 4.18, 7.7], [6.41, 7.02, 9.09], [3.96, 4.34, 9.09], [-0.29, 3.73, 9.19], [3.74, 0.05, 9.19], [3.95, 1.68, 9.31], [7.13, 2.11, 9.31], [1.45, 7.28, 9.31], [1.31, 4.08, 9.3], [6.48, 4.49, 10.36], [3.88, 6.86, 10.36], [1.73, 1.89, 11.09], [1.38, 5.68, 11.75], [5.53, 1.89, 11.75], [3.46, 3.79, 11.75], [0.0, 0.0, 11.75], [5.18, 5.68, 12.45], [0.38, 3.13, 13.0], [3.08, 0.66, 13.0], [2.98, 3.27, 14.31], [0.47, 0.52, 14.31], [3.8, 0.0, 14.31], [7.26, 3.79, 14.31], [-0.19, 5.42, 14.31], [2.95, 5.94, 14.31], [5.65, 3.48, 14.31], [5.42, 0.31, 14.31], [3.08, 0.66, 15.63], [0.38, 3.13, 15.63], [5.18, 5.68, 16.18], [5.53, 1.89, 16.88], [1.38, 5.68, 16.88], [0.0, 0.0, 16.88], [3.46, 3.79, 16.88], [1.73, 1.89, 17.58], [3.83, 6.91, 18.13], [6.53, 4.45, 18.13], [6.44, 7.06, 19.44], [3.93, 4.3, 19.44], [7.26, 3.79, 19.44], [3.8, 0.0, 19.44], [3.96, 1.63, 19.44], [7.1, 2.15, 19.44], [1.5, 7.27, 19.44], [1.26, 4.1, 19.44], [6.53, 4.45, 20.75], [3.83, 6.91, 20.75], [1.73, 1.89, 21.31], [1.38, 5.68, 22.07], [5.53, 1.9, 22.05], [3.45, 3.72, 22.08], [0.01, 0.07, 22.08], [5.19, 5.68, 22.65], [0.43, 3.21, 23.28], [3.03, 0.59, 23.27], [3.0, 3.16, 24.64], [0.46, 0.63, 24.64], [3.08, 7.5, 24.59], [-0.32, 3.87, 24.59], [-0.3, 5.52, 24.53], [3.06, 5.85, 24.53], [5.67, 3.53, 24.55], [5.39, 0.26, 24.55], [2.98, 0.56, 25.86], [0.47, 3.24, 25.86], [5.19, 5.68, 26.13], [0.28, 1.14, 45.12], [0.83, 3.41, 45.09], [0.84, 3.41, 42.76], [0.28, 1.14, 42.75], [0.28, 1.14, 40.37], [0.83, 3.41, 40.37], [0.83, 3.41, 37.98], [0.28, 1.14, 37.98], [0.28, 1.14, 35.58], [0.83, 3.41, 35.58], [0.83, 3.41, 33.18], [0.28, 1.14, 33.18], [0.31, 1.19, 30.77], [0.81, 3.42, 30.79], [0.8, 3.41, 28.14], [0.26, 1.11, 28.4], [1.39, 5.68, 45.12], [2.63, 0.38, 45.09], [2.64, 0.38, 42.76], [1.38, 5.69, 42.75], [1.39, 5.69, 40.37], [2.63, 0.38, 40.37], [2.63, 0.38, 37.98], [1.39, 5.69, 37.98], [1.39, 5.69, 35.58], [2.63, 0.38, 35.58], [2.63, 0.38, 33.18], [1.39, 5.69, 33.18], [1.39, 5.69, 30.84], [2.65, 0.38, 30.79], [2.67, 0.39, 28.14], [1.39, 5.69, 28.52], [4.29, 7.2, 45.12], [5.54, 1.9, 45.09], [5.54, 1.9, 42.76], [4.29, 7.2, 42.75], [4.29, 7.2, 40.37], [5.54, 1.9, 40.37], [5.54, 1.9, 37.98], [4.29, 7.2, 37.98], [4.29, 7.2, 35.58], [5.54, 1.9, 35.58], [5.54, 1.9, 33.18], [4.29, 7.2, 33.18], [4.27, 7.24, 30.79], [5.54, 1.9, 30.72], [5.54, 1.9, 28.32], [4.4, 7.11, 28.37], [6.09, 4.17, 45.12], [6.64, 6.44, 45.09], [6.65, 6.44, 42.76], [6.09, 4.17, 42.75], [6.09, 4.17, 40.37], [6.64, 6.45, 40.37], [6.64, 6.45, 37.98], [6.09, 4.17, 37.98], [6.09, 4.17, 35.58], [6.64, 6.45, 35.58], [6.64, 6.45, 33.18], [6.09, 4.17, 33.18], [6.11, 4.14, 30.79], [6.65, 6.45, 30.85], [6.77, 6.46, 28.66], [5.98, 4.27, 28.37], [3.19, 2.65, 45.12], [3.74, 4.93, 45.09], [3.74, 4.93, 42.76], [3.18, 2.66, 42.75], [3.19, 2.66, 40.37], [3.74, 4.93, 40.37], [3.74, 4.93, 37.98], [3.19, 2.66, 37.98], [3.19, 2.66, 35.58], [3.74, 4.93, 35.58], [3.74, 4.93, 33.18], [3.19, 2.66, 33.18], [3.16, 2.61, 30.77], [3.73, 4.93, 30.85], [3.61, 4.91, 28.66], [3.2, 2.69, 28.4]], "largest_force_eV_per_A": 0.007}, "run_times": ["structure search with the learned potential PET-MAD and D3 (152 atoms): 300 s on 16 vCPUs (AMD EPYC).", "r²SCAN+rVV10 potentials and edges of a bulk crystal in our DFT code, 2 runs (2 to 18 atoms): 4 to 9 s each on 16 vCPUs (AMD EPYC).", "HSE06 band edges of a bulk crystal in our DFT code, 2 runs (2 to 18 atoms): 9 to 22 s each on 16 vCPUs (AMD EPYC, Intel Xeon).", "r²SCAN+rVV10 relaxation of a slab in our DFT code, 7 runs (72 to 152 atoms): 20 to 233 s each on 16 vCPUs (AMD EPYC).", "r²SCAN+rVV10 single point of a slab in our DFT code, 7 runs (72 to 152 atoms): 26 to 192 s each on 16 vCPUs (AMD EPYC, Intel Xeon)."]}